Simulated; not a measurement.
{"material": "amorphous Si₅₂Y₄₂Al₆ oxynitride with 12% N", "family": "silicate, aluminate and oxynitride glasses", "design": {"Al": 6, "Mg": 0, "Sr": 0, "La": 0, "Y": 42, "Sc": 0, "Ta": 0, "Ti": 0, "nitrogen": 12}, "nominal_atomic_percent": {"Si": 19.55, "Y": 15.79, "Al": 2.25, "O": 54.92, "N": 7.49}, "method": "One small cell of this glass, which a learned potential quenched from the melt. r²SCAN in the DFT code relaxed the atoms without spin, in a cell whose volume the potential had set, and HSE06 was run on the result. A gap lies between a cell's highest filled and lowest empty levels at Γ, so tail and defect states count. The formation energy is from the elements' crystals and O₂ and N₂ molecules, with no correction. The quench is many orders of magnitude faster than any real melt's, and the glass has no hydrogen or pores, so a deposited film may be denser or lighter. This composition may crystallise, unmix or lose nitrogen when it is really melted.", "check_against_measurements": "None of these values has been checked against measurements.", "atoms_in_the_cell": {"Al": 1, "N": 6, "O": 44, "Si": 16, "Y": 13}, "shows_crystalline_order": false, "formation_energy_ev_per_atom": -3.075, "r2scan_gap_ev": 4.308, "hse06_gap_ev": 5.197, "relaxation": {"converged": true, "steps": 7, "energy_change_ev": -0.088, "largest_force_left_ev_per_angstrom": 0.057}, "structure_from_the_learned_potential": {"cubic_cell_side_angstrom": 10.223, "positions_angstrom": {"Al": [[9.326, 1.031, 6.221]], "N": [[4.636, 3.628, 7.814], [0.344, 3.742, 0.914], [6.933, 4.654, 4.812], [6.736, 0.039, 9.085], [7.808, 3.684, 2.282], [10.044, 8.846, 0.267]], "O": [[2.475, 2.985, 2.568], [4.53, 9.713, 5.218], [0.735, 4.509, 8.68], [3.829, 1.842, 5.758], [5.793, 1.566, 3.927], [1.217, 1.164, 0.827], [8.674, 1.944, 0.406], [2.193, 2.393, 7.585], [9.061, 1.731, 7.796], [9.914, 7.314, 7.382], [6.969, 6.223, 2.428], [1.797, 7.939, 3.34], [8.094, 4.211, 9.768], [8.313, 2.111, 5.181], [4.814, 10.128, 0.844], [4.137, 10.023, 8.114], [1.371, 6.321, 0.392], [6.763, 8.554, 4.445], [7.136, 10.214, 1.759], [1.234, 0.096, 8.78], [9.043, 6.557, 9.951], [5.084, 4.47, 2.818], [1.402, 5.492, 3.742], [7.246, 6.481, 8.114], [7.458, 3.85, 7.148], [4.921, 5.553, 9.524], [9.051, 9.498, 6.451], [6.867, 8.164, 0.373], [0.177, 2.105, 3.086], [2.835, 4.053, 10.125], [9.578, 4.308, 5.796], [2.932, 4.249, 5.727], [6.071, 8.596, 6.993], [9.779, 7.35, 4.734], [5.238, 2.961, 0.124], [1.346, 8.875, 5.852], [9.343, 9.842, 3.417], [0.75, 1.258, 5.577], [6.117, 0.969, 6.666], [4.748, 6.974, 5.344], [4.301, 7.936, 2.306], [9.842, 6.919, 2.227], [2.472, 9.062, 0.671], [3.194, 0.265, 2.769]], "Si": [[3.412, 3.133, 6.798], [1.12, 2.498, 1.842], [1.171, 9.818, 0.105], [5.679, 9.988, 7.787], [8.05, 3.703, 5.604], [4.362, 4.033, 9.445], [10.218, 7.218, 0.622], [5.542, 8.397, 5.425], [8.747, 3.499, 0.894], [3.685, 9.306, 1.743], [5.173, 1.024, 5.295], [6.351, 9.722, 0.437], [1.359, 4.768, 10.147], [0.617, 6.881, 3.551], [6.727, 4.746, 3.133], [10.094, 8.258, 6.092]], "Y": [[8.356, 8.448, 8.666], [6.8, 5.991, 0.194], [7.096, 2.33, 8.79], [0.498, 2.204, 8.994], [4.523, 2.294, 2.19], [8.163, 1.433, 2.978], [9.115, 5.32, 7.877], [5.788, 5.445, 6.843], [1.19, 10.084, 3.783], [2.43, 0.207, 6.964], [1.117, 3.509, 4.749], [3.662, 6.268, 3.489], [7.917, 8.276, 2.734]]}}, "structure_relaxed_by_dft": {"cubic_cell_side_angstrom": 10.223, "positions_angstrom": {"Al": [[9.317, 1.035, 6.202]], "N": [[4.623, 3.601, 7.791], [0.343, 3.717, 0.885], [6.915, 4.665, 4.821], [6.747, 0.029, 9.082], [7.769, 3.684, 2.243], [10.088, 8.843, 0.281]], "O": [[2.481, 2.972, 2.54], [4.485, 9.688, 5.248], [0.751, 4.524, 8.686], [3.821, 1.822, 5.742], [5.793, 1.524, 3.922], [1.226, 1.158, 0.828], [8.683, 1.939, 0.399], [2.164, 2.408, 7.536], [9.066, 1.748, 7.784], [9.93, 7.339, 7.39], [6.959, 6.239, 2.454], [1.78, 7.945, 3.343], [8.112, 4.2, 9.746], [8.302, 2.132, 5.186], [4.842, 10.097, 0.845], [4.136, 10.057, 8.141], [1.389, 6.316, 0.428], [6.74, 8.581, 4.47], [7.164, 0.009, 1.748], [1.222, 0.112, 8.773], [9.074, 6.558, 9.971], [5.079, 4.478, 2.827], [1.368, 5.485, 3.736], [7.283, 6.501, 8.141], [7.452, 3.871, 7.167], [4.996, 5.512, 9.441], [9.053, 9.505, 6.468], [6.9, 8.168, 0.399], [0.173, 2.106, 3.075], [2.855, 4.074, 10.11], [9.568, 4.31, 5.81], [2.94, 4.233, 5.682], [6.016, 8.56, 7.013], [9.761, 7.346, 4.745], [5.231, 2.946, 0.116], [1.33, 8.896, 5.83], [9.323, 9.848, 3.452], [0.743, 1.269, 5.559], [6.108, 0.938, 6.658], [4.739, 6.957, 5.344], [4.285, 7.926, 2.32], [9.821, 6.924, 2.24], [2.51, 9.062, 0.642], [3.201, 0.263, 2.75]], "Si": [[3.406, 3.125, 6.762], [1.117, 2.491, 1.83], [1.206, 9.818, 0.091], [5.67, 9.973, 7.799], [8.031, 3.72, 5.617], [4.378, 4.016, 9.424], [0.018, 7.22, 0.649], [5.515, 8.388, 5.433], [8.74, 3.493, 0.88], [3.697, 9.304, 1.741], [5.16, 0.99, 5.289], [6.376, 9.718, 0.44], [1.374, 4.774, 10.15], [0.598, 6.887, 3.561], [6.727, 4.761, 3.136], [10.089, 8.271, 6.09]], "Y": [[8.401, 8.448, 8.685], [6.824, 5.994, 0.201], [7.108, 2.33, 8.778], [0.492, 2.223, 9.007], [4.53, 2.306, 2.188], [8.153, 1.441, 2.999], [9.137, 5.334, 7.879], [5.773, 5.464, 6.903], [1.17, 10.095, 3.787], [2.435, 0.211, 6.963], [1.091, 3.505, 4.761], [3.639, 6.266, 3.497], [7.898, 8.282, 2.756]]}}, "run_times": ["a learned potential's quench at 7 K/ps in LAMMPS, 4 melts to a run, 4 runs (399 atoms): 3,751 to 3,900 s each on 4 vCPUs (AMD EPYC).", "a learned potential's quench of 6 small cells in LAMMPS (80 atoms): 214 s on 4 vCPUs (AMD EPYC).", "r²SCAN relaxation, 6 runs (77 to 80 atoms): 21 to 57 s each on 16 vCPUs (AMD EPYC, Intel Xeon).", "r²SCAN single point, 6 runs (77 to 80 atoms): 7 to 15 s each on 16 vCPUs (AMD EPYC, Intel Xeon).", "HSE06 single point, 6 runs (77 to 80 atoms): 12 to 33 s each on 16 vCPUs (AMD EPYC, Intel Xeon)."]}